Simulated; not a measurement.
{"series": "The 180° wall on (100), with the tetragonal pattern reversed and the polar layers in register, moving so that the threefold oxygens pass through the cations' plane, into the next tetrahedron along c, in Hf₀.₅Zr₀.₅O₂ (ordered, in planes that alternate along c), on its own relaxed lattice, with a defect at (0.25, 0.25, 0.25) of the non-polar parent's cell, in a supercell of 192 sites", "what_changes": "the defect", "about": "These values are gathered from the members' own records, and the series may have further members that aren't given here. A pair of members is compared in the methods that have both. The methods disagree on it if two put it in opposite orders, each by more than any stated margin, and it's otherwise too close to tell if one is within that margin. Signs are counted likewise. A percentage is null where the mean size is within the margin. Agreement between methods doesn't show that they're right.", "quantities": [{"quantity": "the defect's binding energy to the wall, in eV", "methods_and_checks": ["Plane-wave PAW DFT at 0 K in the DFT code. The structures are r²SCAN+rVV10's, and the other methods are single points on those, scaled to their own lattices. No measured binding energy was found. In cells of 1.5 to 2.25 times the area, those of 54 cases in wurtzites changed on average by 7% of their mean size (one more took another form), three in PbTiO₃ by 27% and nine in HfO₂ by 23%."], "members": [{"member": "N in place of O, with a charge of −1", "r²SCAN+rVV10": -0.004, "r²SCAN": -0.005, "PBEsol": -0.002, "LDA": -0.002, "HSE06": -0.004}, {"member": "a vacancy of O, neutral", "r²SCAN+rVV10": 0.095, "r²SCAN": 0.099, "PBEsol": 0.105, "LDA": 0.105, "HSE06": 0.102}, {"member": "a vacancy of O, with a charge of +2", "note": "From 1 of its places all or part of the flat wall leant or moved, as it relaxed or in the search for lower forms.", "r²SCAN+rVV10": 0.31, "r²SCAN": 0.363, "PBEsol": 0.303, "LDA": 0.234, "HSE06": 0.422}], "agreement": {"margin": 0.02, "all methods": {"on_each_member's_sign": {"agree": 2, "disagree": 0, "too_close_to_tell": 1}, "on_each_pair's_order": {"agree": 3, "disagree": 0}}, "r²SCAN against r²SCAN+rVV10": {"on_each_member's_sign": {"agree": 2, "disagree": 0, "too_close_to_tell": 1}, "on_each_pair's_order": {"agree": 3, "disagree": 0}, "mean_difference": 0.0187, "mean_absolute_difference_as_percent_of_the_mean_size": 14.2, "mean_absolute_difference_in_changes_between_members_as_percent_of_their_mean_size": 17.2}, "PBEsol against r²SCAN+rVV10": {"on_each_member's_sign": {"agree": 2, "disagree": 0, "too_close_to_tell": 1}, "on_each_pair's_order": {"agree": 3, "disagree": 0}, "mean_difference": 0.00167, "mean_absolute_difference_as_percent_of_the_mean_size": 4.6, "mean_absolute_difference_in_changes_between_members_as_percent_of_their_mean_size": 5.4}, "LDA against r²SCAN+rVV10": {"on_each_member's_sign": {"agree": 2, "disagree": 0, "too_close_to_tell": 1}, "on_each_pair's_order": {"agree": 3, "disagree": 0}, "mean_difference": -0.0213, "mean_absolute_difference_as_percent_of_the_mean_size": 21.5, "mean_absolute_difference_in_changes_between_members_as_percent_of_their_mean_size": 27.4}, "HSE06 against r²SCAN+rVV10": {"on_each_member's_sign": {"agree": 2, "disagree": 0, "too_close_to_tell": 1}, "on_each_pair's_order": {"agree": 3, "disagree": 0}, "mean_difference": 0.0397, "mean_absolute_difference_as_percent_of_the_mean_size": 29.1, "mean_absolute_difference_in_changes_between_members_as_percent_of_their_mean_size": 35.7}}}, {"quantity": "the barrier of the step through the defect, as the mean of its two directions, less the clean wall's, in eV", "methods_and_checks": ["Plane-wave PAW DFT at 0 K in the DFT code. The structures are r²SCAN+rVV10's, and the other methods are single points on those, scaled to their own lattices. These barriers are for a periodic cell, and none has been checked against a measurement. In AlN eight defects' effects on one changed by 100% of their mean size, on average, in a cell of twice the area."], "members": [{"member": "N in place of O, with a charge of −1", "r²SCAN+rVV10": -0.013, "r²SCAN": -0.011, "PBEsol": -0.01, "LDA": -0.018, "HSE06": 0.0}, {"member": "a vacancy of O, neutral", "r²SCAN+rVV10": 0.016, "r²SCAN": 0.011, "PBEsol": 0.01, "LDA": 0.005, "HSE06": 0.019}], "agreement": {"margin": 0.02, "all methods": {"on_each_member's_sign": {"agree": 0, "disagree": 0, "too_close_to_tell": 2}, "on_each_pair's_order": {"agree": 0, "disagree": 0, "too_close_to_tell": 1}}, "r²SCAN against r²SCAN+rVV10": {"on_each_member's_sign": {"agree": 0, "disagree": 0, "too_close_to_tell": 2}, "on_each_pair's_order": {"agree": 1, "disagree": 0}, "mean_difference": -0.0015, "mean_absolute_difference_as_percent_of_the_mean_size": null, "mean_absolute_difference_in_changes_between_members_as_percent_of_their_mean_size": 24.1}, "PBEsol against r²SCAN+rVV10": {"on_each_member's_sign": {"agree": 0, "disagree": 0, "too_close_to_tell": 2}, "on_each_pair's_order": {"agree": 0, "disagree": 0, "too_close_to_tell": 1}, "mean_difference": -0.0015, "mean_absolute_difference_as_percent_of_the_mean_size": null, "mean_absolute_difference_in_changes_between_members_as_percent_of_their_mean_size": 31.0}, "LDA against r²SCAN+rVV10": {"on_each_member's_sign": {"agree": 0, "disagree": 0, "too_close_to_tell": 2}, "on_each_pair's_order": {"agree": 1, "disagree": 0}, "mean_difference": -0.008, "mean_absolute_difference_as_percent_of_the_mean_size": null, "mean_absolute_difference_in_changes_between_members_as_percent_of_their_mean_size": 20.7}, "HSE06 against r²SCAN+rVV10": {"on_each_member's_sign": {"agree": 0, "disagree": 0, "too_close_to_tell": 2}, "on_each_pair's_order": {"agree": 0, "disagree": 0, "too_close_to_tell": 1}, "mean_difference": 0.008, "mean_absolute_difference_as_percent_of_the_mean_size": null, "mean_absolute_difference_in_changes_between_members_as_percent_of_their_mean_size": 34.5}}}, {"quantity": "the highest climb to pass the defect, in the harder direction, less the clean wall's barrier, in eV", "methods_and_checks": ["Plane-wave PAW DFT at 0 K in the DFT code. The structures are r²SCAN+rVV10's, and the other methods are single points on those, scaled to their own lattices. These barriers are for a periodic cell, and none has been checked against a measurement. In AlN eight defects' effects on one changed by 100% of their mean size, on average, in a cell of twice the area."], "members": [{"member": "N in place of O, with a charge of −1", "r²SCAN+rVV10": 0.153, "r²SCAN": 0.159, "PBEsol": 0.145, "LDA": 0.141, "HSE06": 0.162}, {"member": "a vacancy of O, neutral", "r²SCAN+rVV10": 0.123, "r²SCAN": 0.125, "PBEsol": 0.137, "LDA": 0.142, "HSE06": 0.126}, {"member": "a vacancy of O, with a charge of +2", "note": "From 1 of its places all or part of the flat wall leant or moved, as it relaxed or in the search for lower forms. Band 1 has a well on its way. Between its images the highest climbs, upwards and downwards, are 0.03 and 0.33 eV in r²SCAN+rVV10, while the other values count only its top and its ends.", "r²SCAN+rVV10": 0.371, "r²SCAN": 0.425, "PBEsol": 0.376, "LDA": 0.34, "HSE06": 0.476}], "agreement": {"margin": 0.02, "all methods": {"on_each_member's_sign": {"agree": 3, "disagree": 0}, "on_each_pair's_order": {"agree": 2, "disagree": 0, "too_close_to_tell": 1}}, "r²SCAN against r²SCAN+rVV10": {"on_each_member's_sign": {"agree": 3, "disagree": 0}, "on_each_pair's_order": {"agree": 3, "disagree": 0}, "mean_difference": 0.0207, "mean_absolute_difference_as_percent_of_the_mean_size": 9.6, "mean_absolute_difference_in_changes_between_members_as_percent_of_their_mean_size": 21.0}, "PBEsol against r²SCAN+rVV10": {"on_each_member's_sign": {"agree": 3, "disagree": 0}, "on_each_pair's_order": {"agree": 2, "disagree": 0, "too_close_to_tell": 1}, "mean_difference": 0.00367, "mean_absolute_difference_as_percent_of_the_mean_size": 4.2, "mean_absolute_difference_in_changes_between_members_as_percent_of_their_mean_size": 8.9}, "LDA against r²SCAN+rVV10": {"on_each_member's_sign": {"agree": 3, "disagree": 0}, "on_each_pair's_order": {"agree": 2, "disagree": 0, "too_close_to_tell": 1}, "mean_difference": -0.008, "mean_absolute_difference_as_percent_of_the_mean_size": 9.6, "mean_absolute_difference_in_changes_between_members_as_percent_of_their_mean_size": 20.2}, "HSE06 against r²SCAN+rVV10": {"on_each_member's_sign": {"agree": 3, "disagree": 0}, "on_each_pair's_order": {"agree": 3, "disagree": 0}, "mean_difference": 0.039, "mean_absolute_difference_as_percent_of_the_mean_size": 18.1, "mean_absolute_difference_in_changes_between_members_as_percent_of_their_mean_size": 41.1}}}]}